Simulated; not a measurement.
{"reaction": "IrF6 + N2H4 → Ir(NH2NH)F5 + HF", "what": "Protolysis in the gas: the NH2NH of N2H4 takes the place of F on Ir, and that leaves with its H.", "about": "One reaction of two uncharged molecules in the gas. The first is a precursor for atomic layer or chemical vapour deposition, a fragment of one or the product of its earlier exchanges, and the other a co-reactant, etchant, by-product or radical that it may meet. Such reactions run where doses overlap, and are only analogues of those on a surface. The reaction was listed by rule, so the same pair may react faster in another way, and its molecules may never have been made. Each is taken as a monomer, though some, such as BH3 and many of Al's, dimerise. Formulas show which atoms are joined, and no multiple bonds.", "method": {"program": "PySCF 2.15.1, in Gaussian basis sets with density fitting. Elements beyond Kr have scalar-relativistic core potentials, and lighter ones no relativity.", "search": "The learned potential OrbMol-v2 searched each molecule's shapes, conformers and spins. It sought the path from random guesses with the bonds half made, and by drawing the free molecules together, and followed each saddle down on both sides. Isomers of one complex are taken to interconvert freely.", "structures": "The lowest few forms of each molecule and the lowest path's saddles were relaxed in ωB97X-D3(BJ), in def2-TZVP with def2-SVP on C and H. So were that path's intermediates, and the reactants' complex and the deepest one where the potential binds them by over 34 kJ/mol, in one whole spin. That functional also gave the harmonic vibrations (by finite differences), the dipoles, the Mayer bond orders and the Hirshfeld charges, whose free atoms are spherical, spin-restricted Hartree–Fock ones.", "energies": "Single points on those structures in def2-TZVPD, with no counterpoise correction. ωB97M-V is the main method, and each molecule has the spin that is lowest in it. Open shells are unrestricted, and so is a singlet saddle, pair's complex or molecule with a partly filled d shell, where ωB97X-D3(BJ) finds that lower. Those states were tested for stability only in that functional, from which the others start. The d⁰ molecules of Cr, Ru and Os were tested too, unless a doubt says otherwise, but are taken as open shells only where all four functionals prefer that by 8 kJ/mol or more, since exact exchange favours it. Other singlet molecules are restricted and untested. r²SCAN has no exact exchange, and usually puts barriers too low. Spin–orbit coupling is left out, but for the levels of free O, OH and halogen atoms, which are from separate first-order PBE0 runs in our DFT code.", "thermal_terms": "Ideal gases at 1 bar, of rigid rotors with unscaled harmonic vibrations, each in one conformer. The entropy of modes under about 100 cm⁻¹ is damped by Grimme's formula. All the methods share these terms.", "rates": "Transition-state theory from the free reactants over each saddle, with Eckart's tunnelling. That is in series with their meeting, as hard spheres 5 Å across, and with the products' parting, by detailed balance with such a meeting (or for a single product, with its falling apart at kT/h). They're forward rates, in the limit of high pressure, with any complex in a steady state. An error of 10 kJ/mol changes one eightfold at 300 °C. The shared entropies' error can be tenfold too, and isn't in the spread."}, "known_errors": ["Against measurements on small molecules, ωB97M-V missed three of our five marks. Its reaction enthalpies are off by 7 kJ/mol on average (8%) in 27 cases with no transition metal, which passed, and by 20 (24%) in 14 with one, which missed. Its 16 rates of abstraction are off threefold on average, which passed. Its 12 other rates are off twentyfold, and their changes between like cases by 106%, which missed. The worst are its only two of transition metals: Ti(NMe2)4 with NH3 is ten million times too slow, for no known reason, and Fe(CO)4 with H2, which changes spin, 20,000 times too fast. Its 20 activation energies are off by 7 kJ/mol (42%), which missed. In that order CCSD(T), which lacks that Ti case, is off by 6%, 16%, elevenfold, eightfold and 21%. Four more cases have no calculated rate. Nearly all the rates are of silanes and germanes, and none is of Mo, W, Ru, Rh or Ir, nor of an exchange between centres, a silylation, an addition to an oxo or a transfer of O.", "In 47 random cases with a rate, most of them small, a separate search from other random starts gave one over ten times higher in 1 (2%), by 300,000 times, and over ten times lower in 2.", "DFT refines only the potential's lowest saddle for a stage, unless that fails. "], "molecules": {"IrF6": {"spin": "quartet", "reacting_bonds": ["Ir–F 1.83 Å, order 0.96"], "charges_e": ["Ir +0.87"], "dipole_D": 0.0, "symmetry_number": 24}, "N2H4": {"spin": "singlet", "reacting_bonds": ["H–N 1.02 Å, order 0.99"], "dipole_D": 2.04, "symmetry_number": 2}, "Ir(NH2NH)F5": {"spin": "doublet", "other_spins_over_it_kJ_mol": {"quartet": {"ωB97M-V": 40.8, "PW6B95-D3(BJ)": 48.8, "PBE0-D3(BJ)": 47.5, "r²SCAN-D4": 57.3}}, "reacting_bonds": ["Ir–N 1.94 Å, order 0.90; summed over that group's 2 donor atoms, 0.98"], "charges_e": ["Ir +0.65"], "dipole_D": 10.39, "symmetry_number": 1}, "HF": {"spin": "singlet", "reacting_bonds": ["H–F 0.93 Å, order 0.97"], "dipole_D": 1.9, "symmetry_number": 1}}, "reaction_enthalpy_at_298_K_kJ_mol": {"ωB97M-V": -240.8, "PW6B95-D3(BJ)": -235.8, "PBE0-D3(BJ)": -225.5, "r²SCAN-D4": -186.8, "range": "54.0 kJ/mol, 24% of their mean size", "signs": "agree"}, "of_which_zero_point_kJ_mol": -9.9, "reaction_entropy_at_298_K_J_mol_K": 0.2, "ωB97M-V_reaction_free_energy_at_1_bar_kJ_mol": {"100 °C": -240.7, "200 °C": -240.8, "300 °C": -241.1, "400 °C": -241.6}, "paths": [{"whole_spin": "doublet", "tries": 240, "path": "The lowest found. A lower one may exist.", "stages": [{"saddle_between": "the reactants' complex and an intermediate that of the reacting bonds has only the old Ir–F and the new H–F, by descents in DFT", "imaginary_mode_cm-1": "725i", "enthalpy_over_the_free_reactants_at_298_K_kJ_mol": {"ωB97M-V": -111.2, "PW6B95-D3(BJ)": -112.3, "PBE0-D3(BJ)": -95.1, "r²SCAN-D4": -72.8, "range": "39.5 kJ/mol, 40% of their mean size", "signs": "agree"}, "of_which_zero_point_kJ_mol": -7.8, "entropy_at_298_K_J_mol_K": -135.3, "parting": ["Ir–F 2.19 Å, order 0.30", "H–N 1.53 Å, order 0.18"], "forming": ["Ir–N 2.82 Å, order 0.34; summed over that group's 2 donor atoms, 0.46", "H–F 0.99 Å, order 0.78"], "charge_on_the_first_reactants_atoms_e": -0.65, "spin_on_them": 1.5, "structure_Å": "Ir 0.00 0.00 0.00; F 1.02 -1.08 1.21; F 1.56 0.91 -0.46; F 0.43 -1.00 -1.90; F -0.33 1.07 1.48; F -1.65 -0.90 0.50; F -0.97 1.10 -1.13; N -0.24 -2.78 -0.41; H -1.15 -2.49 -0.03; H 0.23 -1.91 -1.58; N 0.47 -3.35 0.47; H 1.44 -3.55 0.25; H 0.18 -3.38 1.44"}, {"no_saddle_in_DFT": "The potential has one between an intermediate that of the reacting bonds has only the old Ir–F and the new H–F and the products' complex. DFT converged one from it, but its descents didn't reach those minima.", "electronic_energy_of_the_potentials_saddle_over_the_free_reactants_kJ_mol": {"ωB97M-V": -90.0, "PW6B95-D3(BJ)": -87.0, "PBE0-D3(BJ)": -64.0, "r²SCAN-D4": -44.8, "range": "45.2 kJ/mol, 63% of their mean size", "signs": "agree"}}]}, {"whole_spin": "quartet", "tries": 258, "path": "The lowest found. A lower one may exist.", "stages": [{"saddle_between": "the reactants' complex and the products' complex, by descents in DFT", "imaginary_mode_cm-1": "232i", "enthalpy_over_the_free_reactants_at_298_K_kJ_mol": {"ωB97M-V": -60.8, "PW6B95-D3(BJ)": -49.5, "PBE0-D3(BJ)": -37.4, "r²SCAN-D4": -7.5, "range": "53.3 kJ/mol, 137% of their mean size", "signs": "agree"}, "of_which_zero_point_kJ_mol": -4.7, "entropy_at_298_K_J_mol_K": -125.1, "parting": ["Ir–F 2.53 Å, order 0.19", "H–N 1.59 Å, order 0.12"], "forming": ["Ir–N 2.67 Å, order 0.21", "H–F 0.97 Å, order 0.83"], "charge_on_the_first_reactants_atoms_e": -0.43, "spin_on_them": 2.06, "structure_Å": "Ir 0.00 0.00 0.00; F 1.71 -0.22 0.63; F -0.29 -1.85 -0.01; F -1.75 0.26 -0.54; F -0.57 0.09 1.74; F 1.58 -0.75 -1.83; F 0.28 1.89 -0.02; N -0.36 2.03 -2.65; H -1.22 2.44 -3.00; H 0.14 2.54 -1.93; N -0.26 0.72 -2.55; H -1.02 0.27 -3.06; H 1.05 -0.16 -2.38"}], "lowest_complexes_found": [{"what": "the reactants' complex", "enthalpy_over_the_free_reactants_at_298_K_kJ_mol": {"ωB97M-V": -226.4, "PW6B95-D3(BJ)": -210.0, "PBE0-D3(BJ)": -202.4, "r²SCAN-D4": -161.7, "range": "64.7 kJ/mol, 32% of their mean size", "signs": "agree"}, "entropy_at_298_K_J_mol_K": -119.9, "parting": ["Ir–F 1.95 Å, order 0.60", "H–N 1.05 Å, order 0.86"], "forming": ["Ir–N 3.71 Å, order 0.00", "H–F 1.58 Å, order 0.13"], "other_bonds_between_the_two": ["F–H 1.58 Å, order 0.13"], "charge_on_the_first_reactants_atoms_e": -0.62, "spin_on_them": 2.0}]}], "rates": {"whole_spin": "doublet", "°C": [100, 200, 300, 400], "log10_rate_constant_cm3_per_molecule_and_s": {"ωB97M-V": [-9.4, -9.3, -9.3, -9.3], "PW6B95-D3(BJ)": [-9.4, -9.3, -9.3, -9.3], "PBE0-D3(BJ)": [-9.4, -9.3, -9.3, -9.3], "r²SCAN-D4": [-9.4, -9.3, -9.3, -9.3], "range": [0.0, 0.0, 0.0, 0.0]}, "ωB97M-V_log10_chance_per_collision": [0.0, 0.0, 0.0, 0.0], "ωB97M-V_limited_at_300_°C_by": "the reactants' meeting, so this is only a ceiling, and the need to line up can make the real rate far lower", "ωB97M-V_tunnelling_factor_at_the_highest_saddle": [1.0, 1.0, 1.0, 1.0]}, "doubts": ["An open 5d shell has strong spin–orbit coupling, which is left out, and can move these energies by tens of kJ/mol.", "Some of these results are doubtful; see the notes after them."], "notes_on_the_results": {"doubts": ["Ir(NH2NH)F5 mixes spins (⟨S²⟩ is 1.39 in ωB97M-V, for 0.75), so one determinant describes it poorly, and nothing was projected out.", "The doublet saddle mixes spins (⟨S²⟩ is 1.07 in ωB97M-V, for 0.75), so one determinant describes it poorly, and nothing was projected out.", "A stage of the doublet path has no saddle in DFT, and its rate takes that stage to be no bottleneck.", "The rate is the doublet path's, which the reactants in their lowest spins can reach only by a change of spin. That crossing wasn't calculated, and can make it far slower.", "Its highest saddle lies below the free reactants in electronic energy, where transition-state theory overstates the rate. No barrier was sought on the way into the complex before it."]}, "run_times": ["search over shapes, conformers and spins, with the learned potential OrbMol-v2, 4 runs (2 to 11 atoms): 12 to 46 s each on 4 vCPUs (AMD EPYC, Intel Xeon).", "ωB97X-D3(BJ) relaxations and vibrations, and single points in four functionals, in PySCF (7 atoms): 3,245 s on 16 vCPUs (AMD EPYC).", "ωB97X-D3(BJ) relaxations and vibrations, and single points in four functionals, in PySCF, 2 runs (2 to 6 atoms): 10 to 35 s each on 4 vCPUs (AMD EPYC).", "ωB97X-D3(BJ) relaxations and vibrations, and single points in four functionals, in PySCF (11 atoms): 3,339 s on 8 vCPUs (AMD EPYC).", "search for a reaction's path, with the learned potential OrbMol-v2, 4 runs (13 atoms): 527 to 624 s each on 16 vCPUs (AMD EPYC).", "ωB97X-D3(BJ) saddle search and vibrations, and single points in four functionals, in PySCF, 3 runs (13 atoms): 4,244 to 14,303 s each on 16 vCPUs (AMD EPYC, Intel Xeon).", "ωB97X-D3(BJ) relaxation of a complex, its vibrations, and single points in four functionals, in PySCF (13 atoms): 1,686 s on 16 vCPUs (AMD EPYC)."]}